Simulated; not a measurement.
{"film": "amorphous In–Ga oxide (In:Ga = 2:1)", "defect": "an added N₂ molecule", "series": "N₂ molecules in amorphous In–Ga oxide (In:Ga = 2:1), from site to site", "method": "Plane-wave PAW DFT in our DFT code, at the one k-point (¼, ¼, ¼) and at the film's own fixed lattice. r²SCAN found the structures, with the middle of a smooth cutoff at 330 eV in the searches and then at 540 eV. HSE06, DD-PBE0 and HISS are single points at those structures, at 510 eV. DD-PBE0 has 1/ε∞ = 0.259 of exact exchange, by the film's calculated ε∞, and HISS is a double range-separated hybrid. An even number of electrons was relaxed without spin, and then tested for a lower magnetic state in r²SCAN, but not in the hybrids. \"HSE06, relaxed\" is no single point, but has each structure converged again in HSE06. At each charge DFT relaxed starting structures about the site. Where a first round of those gave a form of the wanted sort, with an even number of electrons, a learned potential proposed more. The lowest form of that sort was taken, which needn't be the lowest in the cell. Where hops were searched, it then settled, step by step, into any lower minimum that it reaches with its charge kept, either over less than 0.2 eV or, if that minimum is no hop away, by a way no higher than its lowest hop. The film wasn't annealed about it. Only whole, neutral N₂ was searched. The first starts lay within about 3.5 Å of the chosen O, and were followed wherever they relaxed to. No dispersion correction was added, which would lower a molecule's energy in the film. Its turning and rattling are treated as harmonic vibrations, which is crude in a wide void. A formation energy counts from the free molecule at rest. The edges are from a 2×2×2 mesh through Γ. Electrons that spread over more than a quarter of the atoms are the band's, and give no value. Atoms' charges and spins, lengths and harmonic wavenumbers are r²SCAN's, the last with all but the defect's own atoms held. A free energy adds the ideal gases, those atoms' modes and an O₂'s spin states, less the chosen O's three modes for each O of the film that those atoms include or replace, and no other change in the film's vibrations or edges. To see whether the glass itself had relaxed, each of r²SCAN's forms was undone and relaxed, which can miss a gain. A form one hop away wasn't, and may include one. It's the end of a hop that was recorded, and others may end lower. In, Ga and Zn count as bonded to O, F or N within 2.65, 2.35 and 2.5 Å, and to Cl within 0.35 more. Two anions are bonded within 2.1 Å, or 2.3 with Cl. A metal's count of O leaves out an added O₂. Its bond to O is broken or made if it passes that length by 0.15 Å on both sides. Coordinates are in Å from the middle of the defect's anions, or from the O that has most of a lone hole, as are a form's distances to the chosen site and to other forms. The film's change leaves out any atom that is added or taken out, with its bonds.", "film's_making": "The film is modelled by 8 cubic, periodic and stoichiometric cells of 180 atoms, with no surface and no hydrogen of their own. A learned potential cooled each from a melt, at 10 K/ps from 1,900 to 700 K, at no pressure. r²SCAN relaxed the cells to zero pressure, though a cube keeps a shear stress of about 1 GPa, and aged them: it put a vacancy (neutral, and +2) or a proton at each O, or a hydride beside each metal atom, relaxed, undid that and relaxed again, and kept any form that was over 0.04 eV lower with no O–O or metal–metal bond. A wider search can still find lower ones. A sputtered or ALD film isn't made so, and its structure may differ.", "known_errors": "At 30 sites of ten such defects in three compositions, r²SCAN's search was repeated with up to twice the starts and other random shakes. Of their 55 forms, 51 kept their energy within 0.05 eV. The other four differed by 0.3 to 0.5 eV (20 to 35% of r²SCAN's mean gap), two each way, so a search can miss a lower form. In cells four times as large, relaxed again in r²SCAN at the lower cutoff and with no new search, 55 formation energies moved by 0.13 eV, and 39 levels by 0.12 (root mean squares; both about 9% of that gap). Those of charged added O, of two holes and of two trapped electrons moved by up to 0.5. At the same structures, 16 r²SCAN levels differed in VASP by 0.04 eV, and 47 formation energies by 0.08 (root mean squares; 3 and 6% of that gap).", "lab_check": "No energy or level of this defect in an amorphous film was compared with a measurement, so those and their trends with composition are unchecked.", "cell": {"atoms": "In48 Ga24 O108", "side_Å": 13.11, "film's_density_g/cm³": 6.44}, "site": "cell 8, site 120, an O that was chosen beside its cell's widest void", "cell's_gap_eV": {"r²SCAN": 1.36, "HSE06": 2.33, "DD-PBE0": 3.1, "HISS": 3.3, "HSE06, relaxed": 2.37}, "charges": [{"charge": "0", "starting_structures": "27", "it_is": "an N₂ molecule", "bonds": ["N–N at 1.103 Å"], "its_anions": [{"atom": "N", "its_metals_(and_how_many_O_each_has)": "none", "Bader_charge_e": -0.06}, {"atom": "N", "its_metals_(and_how_many_O_each_has)": "In at 2.48 Å (5 O)", "Bader_charge_e": -0.1}], "from_the_chosen_site_Å": 4.19, "film's_change": {"furthest_move": "O by 1.12 Å", "move_over_0.5_Å": "2 O", "bonds_broken": "1 In–O", "bonds_made": "1 In–O and 1 Ga–O"}, "atoms_within_3.5_Å_xyz": "N -0.18 -0.52 -0.06; N 0.18 0.52 0.06; In -2.08 1.43 0.53; O 1.71 -1.78 -0.78; O -0.71 1.00 2.44; O -2.40 -0.70 1.13; In 1.46 0.00 -2.32; O -0.01 1.57 -2.25; O 2.36 0.81 1.62; O -2.53 0.77 -1.43; O -0.27 -1.14 -2.77; Ga 0.65 -3.05 0.16; In 2.93 -1.03 0.82; O 2.56 1.45 -1.33; In -1.15 -1.10 2.83; O -0.84 -2.87 1.37; Ga 1.08 1.37 2.82; O -1.20 3.20 -0.15", "its_own_atoms'_wavenumbers_cm⁻¹": [2282, 360, 317, 266, 213, 107], "formation_energy_eV": {"r²SCAN": 2.33, "HSE06": 2.8, "DD-PBE0": 2.78, "HISS": 2.77, "HSE06, relaxed": 2.8}, "to_add_for_a_free_energy_eV": {"against": "1 bar of N₂"}}], "repeats": [{"method": "r²SCAN in VASP 6.6.1, with its usual PAW potentials (In_d, Ga_d, Zn, O and N), at 600 eV and at the same k-point and structures. Where a filled level lies within 0.5 eV of the conduction edge, the lower of a singlet and a triplet is taken. A charged cell's PBEsol start warns of BRMIX, as it begins from neutral atoms. The gases, the alignment, the gap and the edge are VASP's own, the last two from a run at Γ alone.", "cell's_gap_eV": 1.34, "formation_energy_by_charge_eV": {"0": 2.3}}], "note_on_the_runs": "A run of rough relaxations has up to four, with the time of all and the steps of the longest.", "run_times": ["rough r²SCAN relaxations of a search, in our DFT code, 8 runs (180 to 182 atoms): 121 to 1,427 s each on 4 vCPUs (AMD EPYC, Intel Xeon).", "relaxations with a learned potential, and not DFT (182 atoms): 9 s on one shared H100.", "r²SCAN relaxation and single point, in our DFT code, 3 runs (180 to 182 atoms): 176 to 480 s each on 8 vCPUs (AMD EPYC, Intel Xeon).", "single points in HSE06, DD-PBE0, HISS, with the search for lower states, in our DFT code (182 atoms): 50 s on one H100.", "HSE06 relaxation and single point, in our DFT code (182 atoms): 29 s on one H100.", "r²SCAN force constants by finite differences, in our DFT code, 2 runs (180 to 182 atoms): 330 to 541 s each on 8 vCPUs (Intel Xeon).", "the molecule N₂ in each method, with its modes, in our DFT code (2 atoms): 376 s on 8 vCPUs (Intel Xeon).", "rough r²SCAN relaxations of a search, in our DFT code (180 atoms): 48 s on 8 vCPUs (AMD EPYC).", "single points in HSE06, DD-PBE0, HISS, with the search for lower states, in our DFT code (180 atoms): 38 s on one H200.", "HSE06 relaxation and single point, in our DFT code (180 atoms): 20 s on one H200.", "single points in r²SCAN, HSE06, DD-PBE0, HISS, with the search for lower states, in our DFT code (180 atoms): 149 s on one H200.", "single points in HSE06, with the search for lower states, in our DFT code (180 atoms): 36 s on one H200."]}